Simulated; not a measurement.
{"material": "amorphous Al₆₃Si₃₇ oxynitride with 20% N", "family": "silicate, aluminate and oxynitride glasses", "design": {"Al": 63, "Mg": 0, "Sr": 0, "La": 0, "Y": 0, "Sc": 0, "Ta": 0, "Ti": 0, "nitrogen": 20}, "nominal_atomic_percent": {"Al": 24.88, "Si": 14.61, "O": 48.4, "N": 12.1}, "method": "One small cell of this glass, which a learned potential quenched from the melt. r²SCAN in the DFT code relaxed the atoms without spin, in a cell whose volume the potential had set, and HSE06 was run on the result. A gap lies between a cell's highest filled and lowest empty levels at Γ, so tail and defect states count. The formation energy is from the elements' crystals and O₂ and N₂ molecules, with no correction. The quench is many orders of magnitude faster than any real melt's, and the glass has no hydrogen or pores, so a deposited film may be denser or lighter. This composition may crystallise, unmix or lose nitrogen when it is really melted.", "check_against_measurements": "None of these values has been checked against measurements.", "atoms_in_the_cell": {"Al": 20, "N": 10, "O": 39, "Si": 12}, "shows_crystalline_order": false, "formation_energy_ev_per_atom": -2.618, "r2scan_gap_ev": 3.67, "hse06_gap_ev": 4.608, "relaxation": {"converged": true, "steps": 6, "energy_change_ev": -0.064, "largest_force_left_ev_per_angstrom": 0.052}, "structure_from_the_learned_potential": {"cubic_cell_side_angstrom": 9.913, "positions_angstrom": {"Al": [[1.236, 0.969, 6.872], [6.351, 6.668, 2.069], [3.271, 4.496, 0.939], [7.758, 4.321, 1.892], [9.046, 7.053, 7.913], [0.168, 0.738, 4.106], [1.641, 8.567, 1.747], [7.361, 8.465, 0.211], [6.778, 0.808, 4.596], [2.683, 5.756, 8.004], [8.351, 1.286, 6.766], [9.65, 0.693, 9.629], [0.301, 5.403, 9.826], [4.147, 8.675, 4.013], [4.371, 1.988, 5.159], [1.685, 8.343, 9.029], [5.485, 5.988, 6.852], [4.167, 7.711, 1.416], [5.509, 5.282, 9.552], [1.553, 8.003, 5.982]], "N": [[0.643, 4.891, 4.494], [8.116, 2.558, 1.958], [9.671, 4.588, 1.616], [8.006, 4.774, 5.774], [2.952, 2.988, 4.553], [0.793, 6.972, 2.321], [0.873, 2.103, 2.931], [9.831, 7.062, 6.269], [7.631, 8.148, 8.353], [3.489, 2.734, 1.72]], "O": [[0.863, 9.437, 0.337], [8.605, 1.246, 4.989], [9.869, 9.235, 3.002], [5.963, 7.556, 6.299], [9.638, 0.672, 7.839], [6.888, 5.385, 0.813], [5.088, 9.361, 8.009], [3.971, 1.615, 6.814], [1.049, 9.809, 5.485], [2.759, 7.857, 0.383], [0.943, 2.581, 6.279], [8.043, 0.234, 0.476], [7.842, 2.729, 7.576], [8.627, 6.754, 3.951], [5.303, 4.909, 5.528], [5.164, 7.504, 3.086], [3.192, 8.96, 2.505], [2.036, 5.01, 9.562], [4.401, 5.984, 8.253], [2.358, 4.746, 6.665], [2.326, 9.877, 7.901], [2.225, 4.587, 2.462], [9.095, 5.103, 8.359], [2.159, 7.399, 7.61], [2.998, 7.953, 5.068], [3.831, 1.218, 9.419], [7.0, 0.138, 6.396], [6.808, 4.881, 3.285], [0.233, 7.126, 9.313], [5.877, 1.546, 0.971], [4.399, 5.864, 1.108], [6.141, 2.616, 4.815], [4.923, 0.358, 4.542], [7.996, 7.628, 1.73], [6.582, 5.063, 8.02], [4.689, 3.7, 9.707], [0.226, 2.271, 0.204], [7.098, 0.252, 2.97], [5.776, 7.94, 0.689]], "Si": [[9.29, 5.876, 5.209], [4.501, 2.227, 0.535], [9.786, 2.765, 1.698], [1.744, 3.816, 5.521], [6.438, 8.737, 7.281], [9.254, 7.716, 2.796], [7.259, 1.158, 1.67], [2.419, 2.877, 2.965], [7.935, 4.316, 7.452], [0.829, 5.36, 2.832], [3.904, 0.534, 7.986], [6.584, 4.28, 4.814]]}}, "structure_relaxed_by_dft": {"cubic_cell_side_angstrom": 9.913, "positions_angstrom": {"Al": [[1.25, 0.966, 6.862], [6.337, 6.666, 2.07], [3.287, 4.498, 0.948], [7.769, 4.329, 1.882], [9.039, 7.05, 7.913], [0.166, 0.749, 4.109], [1.659, 8.572, 1.749], [7.372, 8.467, 0.225], [6.767, 0.816, 4.597], [2.683, 5.747, 7.998], [8.357, 1.289, 6.752], [9.656, 0.7, 9.621], [0.305, 5.388, 9.81], [4.145, 8.664, 4.037], [4.366, 1.99, 5.164], [1.696, 8.325, 9.04], [5.476, 5.991, 6.829], [4.175, 7.738, 1.438], [5.507, 5.277, 9.533], [1.567, 7.969, 5.98]], "N": [[0.633, 4.895, 4.498], [8.115, 2.565, 1.94], [9.684, 4.587, 1.611], [8.0, 4.775, 5.775], [2.946, 2.991, 4.556], [0.815, 6.991, 2.362], [0.868, 2.121, 2.931], [9.825, 7.054, 6.276], [7.621, 8.143, 8.367], [3.484, 2.734, 1.712]], "O": [[0.861, 9.433, 0.329], [8.592, 1.258, 4.976], [9.856, 9.251, 3.004], [5.988, 7.553, 6.286], [9.642, 0.656, 7.827], [6.892, 5.393, 0.803], [5.073, 9.341, 7.991], [3.941, 1.613, 6.811], [1.061, 9.811, 5.473], [2.762, 7.859, 0.402], [0.922, 2.576, 6.274], [8.049, 0.242, 0.484], [7.847, 2.722, 7.587], [8.616, 6.771, 3.963], [5.292, 4.922, 5.497], [5.163, 7.502, 3.091], [3.203, 8.967, 2.522], [2.046, 5.014, 9.564], [4.401, 5.987, 8.236], [2.338, 4.743, 6.662], [2.318, 9.87, 7.909], [2.232, 4.599, 2.468], [9.088, 5.093, 8.354], [2.157, 7.395, 7.617], [3.02, 7.915, 5.089], [3.825, 1.199, 9.425], [6.997, 0.138, 6.404], [6.819, 4.874, 3.281], [0.23, 7.111, 9.307], [5.869, 1.537, 0.97], [4.423, 5.873, 1.114], [6.139, 2.62, 4.812], [4.926, 0.362, 4.552], [8.01, 7.631, 1.736], [6.579, 5.062, 8.005], [4.691, 3.696, 9.705], [0.24, 2.275, 0.196], [7.078, 0.261, 2.968], [5.784, 7.948, 0.7]], "Si": [[9.271, 5.881, 5.215], [4.498, 2.225, 0.527], [9.786, 2.768, 1.687], [1.729, 3.808, 5.521], [6.434, 8.732, 7.282], [9.261, 7.724, 2.813], [7.256, 1.163, 1.669], [2.421, 2.889, 2.965], [7.933, 4.308, 7.453], [0.836, 5.37, 2.84], [3.892, 0.526, 7.981], [6.583, 4.285, 4.81]]}}, "run_times": ["a learned potential's quench at 7 K/ps in LAMMPS, 4 melts to a run, 4 runs (400 atoms): 3,521 to 3,557 s each on 4 vCPUs (Intel Xeon).", "a learned potential's quench of 6 small cells in LAMMPS (81 atoms): 192 s on 4 vCPUs (AMD EPYC).", "r²SCAN relaxation, 6 runs (76 to 81 atoms): 13 to 38 s each on 16 vCPUs (AMD EPYC).", "r²SCAN single point, 6 runs (76 to 81 atoms): 5 to 15 s each on 16 vCPUs (AMD EPYC, Intel Xeon).", "HSE06 single point, 6 runs (76 to 81 atoms): 10 to 26 s each on 16 vCPUs (AMD EPYC, Intel Xeon)."]}